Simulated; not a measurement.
{"subject": "Diffusion of Al along the coincidence interface of Rh(111) with β-Si3N4(0001)", "series": ["Solutes and the host's own atoms diffusing along the coincidence interface of Rh(111) with β-Si3N4(0001), in which the moving element changes", "Diffusion of Al along interfaces of Rh (fcc), in which the liner or cap changes"], "method": "Plane-wave PAW r²SCAN, at a cutoff of 510 eV, with no spin–orbit coupling, zero-point energy, tunnelling or entropy. The periodic cell has 293 sites and one defect, 13.4 Å from its images. Its size is fixed, as are the atoms at its second interface, 10.7 Å away through the Rh and 12.0 Å on the other side. The perfect crystal's cell has 108 sites, and meshes that are about as dense. A learned potential proposed the defect's forms and the hops between them, some of several atoms at once, from 4.4 Å into the Rh, where heights are negative, to 1.0 Å beyond the interface. The guest wasn't tried on the sites of the Si3N4 or inside that, where it may lie lower. An optimiser of ours then relaxed on r²SCAN's forces the forms that might be lowest, and the forms and saddles of the lowest routes, aiming at 0.03 eV/Å, on 2 k-points and with a Gaussian smearing of 0.25 eV. Those runs had no spin. It passed by those of the host's hops that the potential, corrected by the case's DFT results, put about 0.3 eV or more under their route's top. For some lesser hop it found only a path that stays under the route's top, and no saddle. Hops in which atoms pass from site to site in a ring round the cell were left out. Each relaxed hop was traced from end to end, in steps that move no atom by more than about 1 Å, so a short one may have no points but its ends and its top. No frequencies were calculated. Each energy is a single point on 19 k-points, with a search for lower electronic states, extrapolated from a smearing of 0.15 eV. There the program solves a few k-points and interpolates to the rest, and the search's trials take a coarser mesh. The other methods are such single points on r²SCAN's deciding structures, on 19 k-points, scaled to their own volume of Rh: PBEsol (480 eV, lengths × 0.9943) and RPBE (480 eV, lengths × 1.0142). Lengths, charges and moments are r²SCAN's. A route is a chain of hops that carries Al on without end, at least partly along the named direction, and its migration barrier is its highest point over that defect's lowest form. A guest and its vacancy or extra atom travel together, within about half the cell's width, so routes on which they part are left out. Each activation energy counts from the lowest state in its own cell, so where the interface binds the mover it can have a higher one than the crystal and still carry more. An activation energy adds the cost of forming that defect from the lowest state of Al in the same cell, with the host's atoms taken from or given to the perfect crystal.", "known_errors": "In random cases without a gap, a second search, twice as hard and on another potential, changed the easiest direction's value by 0.03 eV on average (2% of the mean value), and by over 0.1 eV in 4 of 32, and the other direction's by 0.02 eV on average (1% of the mean value), and by over 0.1 eV in 3 of 32. In tests, mostly of metals' grain boundaries, a new search in a cell of about twice the area changed the easiest direction's value by 0.15 eV on average (8% of the mean value), and by over 0.1 eV in 7 of 12, and the other direction's by 0.13 eV on average (6% of the mean value), and by over 0.1 eV in 3 of 11. One ordered boundary or interface at 0 K isn't a real one, which is more disordered and has many routes.", "lab_check": "This sort missed its lab check, of activation energies along wires' interfaces. Differences between liners or caps were off by 0.39 eV, or 128% of their measured size. Real liners and caps are often amorphous, and ours are crystals.", "clean_interface": {"method": "r²SCAN", "surface_cells_of_wire_and_partner": [25, 3], "angle_between_their_shortest_lattice_vectors_deg": 30.0, "wire_strain_percent": 0, "partner_principal_strains_percent": [2.0, 2.0], "wire_thickness_A": 10.7, "partner_thickness_A": 12.0, "wire_atoms_in_a_full_layer": 25, "wire_atoms_added_at_the_interface": 0, "wires_outer_layers": [{"atoms": 25, "spacing_from_the_partners_first_layer_A": 1.95}], "pairs_across_the_interface": {"Rh-N": {"shortest_A": 2.08, "within_2.56_A": {"pairs_per_nm2": 11.5, "mean_A": 2.2}}, "Rh-Si": {"shortest_A": 2.26, "within_3.04_A": {"pairs_per_nm2": 19.2, "mean_A": 2.67}}}, "work_of_separation_J_m2": 2.5, "work_of_parting_one_layer_within_the_wire_J_m2": 3.88, "found_by": "learned potentials' searches over translations and the number of the wire's atoms, with the lowest forms relaxed in r²SCAN. The orientation and termination were chosen, and the interface was kept sharp."}, "in_the_perfect_crystal": [{"defect": "Al on a site", "searched": {"PET-MAD": {"starts": 5, "forms": 1}, "r²SCAN": {"forms": 1}}, "forms": [{"form": "A", "Al": {"neighbours_A": {"Rh": [2.68, 2.68, 2.68, 2.68, 2.68, 2.68, 2.68, 2.68, 2.68, 2.68, 2.68, 2.68]}, "next_atom_beyond_those_A": 3.79, "Voronoi_volume_A3": 13.6, "from_the_nearest_Rh_site_A": 0.0, "Bader_charge_e": 2.13}, "over_the_lowest_form_eV": {"r²SCAN": 0.0}}], "lowest_form_over_the_lowest_state_of_Al_here_eV": {"r²SCAN": 0.0, "PBEsol": 0.0, "RPBE": 0.0}}, {"defect": "Al in place of Rh, with one Rh vacancy", "searched": {"PET-MAD": {"starts": 20, "forms": 4, "paths": 9}, "r²SCAN": {"forms": 3, "paths": 2}}, "forms": [{"form": "A", "Al": {"neighbours_A": {"Rh": [2.66, 2.66, 2.66, 2.66, 2.68, 2.68, 2.68, 2.69, 2.69, 2.69, 2.7, 2.74]}, "next_atom_beyond_those_A": 3.76, "Voronoi_volume_A3": 13.7, "from_the_nearest_Rh_site_A": 0.05, "Bader_charge_e": 2.12}, "emptiest_Rh_site_before_it_was_emptied": {"neighbours_A": {"Rh": [2.69, 2.69, 2.69, 2.69, 2.69, 2.69, 2.69, 2.69, 2.69, 2.69, 2.69, 2.69]}, "next_atom_beyond_those_A": 3.8, "Voronoi_volume_A3": 13.7}, "nearest_atom_to_that_site_now_A": 2.64, "Al_to_that_A": 5.33, "over_the_lowest_form_eV": {"r²SCAN": 0.0}}, {"form": "B", "Al": {"neighbours_A": {"Rh": [2.63, 2.63, 2.63, 2.64, 2.67, 2.67, 2.71, 2.71, 2.71, 2.71, 2.74]}, "next_atom_beyond_those_A": 3.72, "Voronoi_volume_A3": 14.6, "from_the_nearest_Rh_site_A": 0.06, "Bader_charge_e": 2.07}, "emptiest_Rh_site_before_it_was_emptied": {"neighbours_A": {"Rh": [2.69, 2.69, 2.69, 2.69, 2.69, 2.69, 2.69, 2.69, 2.69, 2.69, 2.69, 2.69]}, "next_atom_beyond_those_A": 3.8, "Voronoi_volume_A3": 13.7}, "nearest_atom_to_that_site_now_A": 2.62, "Al_to_that_A": 2.62, "over_the_lowest_form_eV": {"r²SCAN": 0.07}}], "lowest_form_over_the_lowest_state_of_Al_here_eV": {"r²SCAN": 1.77, "PBEsol": 2.01, "RPBE": 1.66}, "main_hops": [{"hop": 1, "between_forms": ["B", "B"], "atoms_that_move_A": [["Al", 2.56]], "Al_at_the_top": {"neighbours_A": {"Rh": [2.4, 2.4, 2.4, 2.4]}, "next_atom_beyond_those_A": 2.94, "Voronoi_volume_A3": 16.8, "Bader_charge_e": 2.07}, "top_over_its_two_ends_eV": {"r²SCAN": [0.75, 0.75]}, "top_over_the_lowest_form_eV": {"r²SCAN": 0.82}}, {"hop": 2, "between_forms": ["B", "B"], "atoms_that_move_A": [["Rh", 2.62]], "Rh_at_the_top": {"neighbours_A": {"Al": [2.39], "Rh": [2.44, 2.48, 2.57, 2.79, 2.8, 3.04, 3.04]}, "next_atom_beyond_those_A": 3.39, "Voronoi_volume_A3": 17.2, "Bader_charge_e": -0.33}, "top_over_its_two_ends_eV": {"r²SCAN": [1.63, 1.63]}, "top_over_the_lowest_form_eV": {"r²SCAN": 1.7}}], "lowest_route_in_any_direction": {"hops_in_a_repeat": 4, "repeat_A": 2.69, "highest_hop": 2, "migration_barrier_eV": {"r²SCAN": 1.7, "PBEsol": 1.81, "RPBE": 1.55}}}, {"defect": "Al as an interstitial, or on a site beside an interstitial Rh atom", "not_calculated": "The learned potential put this defect's forms, and any routes that it found, over 1 eV above another's."}], "at_the_interface": [{"defect": "Al on a site", "searched": {"PET-MAD": {"starts": 34, "forms": 18}, "r²SCAN": {"forms": 4}}, "forms": [{"form": "A", "Al": {"height_A": -0.73, "neighbours_A": {"N": [1.93]}, "next_atom_beyond_those_A": 2.63, "Voronoi_volume_A3": 14.4, "from_the_nearest_Rh_site_A": 0.17, "Bader_charge_e": 2.1}, "over_the_lowest_form_eV": {"r²SCAN": 0.0}}, {"form": "B", "Al": {"height_A": -0.76, "neighbours_A": {"N": [1.97]}, "next_atom_beyond_those_A": 2.54, "Voronoi_volume_A3": 13.9, "from_the_nearest_Rh_site_A": 0.11, "Bader_charge_e": 2.14}, "over_the_lowest_form_eV": {"r²SCAN": 0.07}}], "lowest_form_over_the_lowest_state_of_Al_here_eV": {"r²SCAN": 0.0, "PBEsol": 0.0, "RPBE": 0.0}}, {"defect": "Al in place of Rh, with one Rh vacancy", "searched": {"PET-MAD": {"starts": 292, "forms": 261, "paths": 300}, "r²SCAN": {"forms": 16, "paths": 9}}, "forms": [{"form": "A", "Al": {"height_A": -0.75, "neighbours_A": {"N": [1.92]}, "next_atom_beyond_those_A": 2.54, "Voronoi_volume_A3": 13.7, "from_the_nearest_Rh_site_A": 0.13, "Bader_charge_e": 2.16}, "emptiest_Rh_site_before_it_was_emptied": {"height_A": -1.06, "neighbours_A": {"N": [2.18], "Si": [2.34]}, "next_atom_beyond_those_A": 2.64, "Voronoi_volume_A3": 13.1}, "nearest_atom_to_that_site_now_A": 2.07, "Al_to_that_A": 4.4, "over_the_lowest_form_eV": {"r²SCAN": 0.0}}, {"form": "B", "Al": {"height_A": -0.79, "neighbours_A": {"N": [1.96]}, "next_atom_beyond_those_A": 2.6, "Voronoi_volume_A3": 14.8, "from_the_nearest_Rh_site_A": 0.15, "Bader_charge_e": 2.08}, "emptiest_Rh_site_before_it_was_emptied": {"height_A": -1.06, "neighbours_A": {"N": [2.18], "Si": [2.34]}, "next_atom_beyond_those_A": 2.64, "Voronoi_volume_A3": 13.1}, "nearest_atom_to_that_site_now_A": 2.07, "Al_to_that_A": 2.9, "over_the_lowest_form_eV": {"r²SCAN": 0.08}}, {"form": "C", "Al": {"height_A": -1.09, "neighbours_A": {"Rh": [2.41, 2.52, 2.57, 2.59, 2.61, 2.64, 2.65, 2.95], "N": [2.68], "Si": [2.8]}, "next_atom_beyond_those_A": 3.28, "Voronoi_volume_A3": 15.1, "from_the_nearest_Rh_site_A": 0.27, "Bader_charge_e": 2.08}, "emptiest_Rh_site_before_it_was_emptied": {"height_A": -1.0, "neighbours_A": {"N": [2.08], "Si": [2.4], "Rh": [2.61, 2.62, 2.64, 2.64, 2.66, 2.71, 2.72, 2.73, 2.85]}, "next_atom_beyond_those_A": 3.29, "Voronoi_volume_A3": 12.8}, "nearest_atom_to_that_site_now_A": 1.89, "Al_to_that_A": 2.6, "over_the_lowest_form_eV": {"r²SCAN": 0.29}}, {"form": "D", "Al": {"height_A": -0.8, "neighbours_A": {"N": [1.96]}, "next_atom_beyond_those_A": 2.54, "Voronoi_volume_A3": 15.2, "from_the_nearest_Rh_site_A": 0.09, "Bader_charge_e": 2.08}, "emptiest_Rh_site_before_it_was_emptied": {"height_A": -0.9, "neighbours_A": {"N": [2.47], "Si": [2.49], "Rh": [2.64, 2.64, 2.67, 2.71, 2.71, 2.73, 2.74, 2.78, 2.81]}, "next_atom_beyond_those_A": 3.33, "Voronoi_volume_A3": 15.0}, "nearest_atom_to_that_site_now_A": 2.47, "Al_to_that_A": 2.74, "over_the_lowest_form_eV": {"r²SCAN": 0.47}}, {"form": "E", "Al": {"height_A": -1.12, "neighbours_A": {"Rh": [2.57, 2.58, 2.58, 2.59, 2.6, 2.61, 2.65, 2.96], "N": [2.63], "Si": [2.79]}, "next_atom_beyond_those_A": 3.47, "Voronoi_volume_A3": 16.3, "from_the_nearest_Rh_site_A": 0.26, "Bader_charge_e": 2.0}, "emptiest_Rh_site_before_it_was_emptied": {"height_A": -0.85, "neighbours_A": {"N": [2.11]}, "next_atom_beyond_those_A": 2.63, "Voronoi_volume_A3": 14.3}, "nearest_atom_to_that_site_now_A": 2.23, "Al_to_that_A": 2.61, "over_the_lowest_form_eV": {"r²SCAN": 1.39}}], "lowest_form_over_the_lowest_state_of_Al_here_eV": {"r²SCAN": 0.7, "PBEsol": 0.74, "RPBE": 0.72}, "main_hops": [{"hop": 1, "between_forms": ["E", "D"], "atoms_that_move_A": [["Al", 2.63]], "Al_at_the_top": {"height_A": -0.24, "neighbours_A": {"N": [2.01, 2.6], "Rh": [2.37, 2.4], "Si": [2.73]}, "next_atom_beyond_those_A": 2.81, "Voronoi_volume_A3": 16.2, "Bader_charge_e": 2.13}, "top_over_its_two_ends_eV": {"r²SCAN": [0.37, 1.29]}, "top_over_the_lowest_form_eV": {"r²SCAN": 1.76}}, {"hop": 2, "between_forms": ["E", "C"], "atoms_that_move_A": [["Rh", 2.55]], "Rh_at_the_top": {"height_A": -1.11, "neighbours_A": {"Si": [2.33], "Al": [2.42], "Rh": [2.46, 2.69, 2.69, 2.79, 2.83], "N": [2.85]}, "next_atom_beyond_those_A": 3.39, "Voronoi_volume_A3": 16.6, "Bader_charge_e": -0.6}, "top_over_its_two_ends_eV": {"r²SCAN": [0.51, 1.6]}, "top_over_the_lowest_form_eV": {"r²SCAN": 1.89}}], "lowest_route_along_[-101]": {"hops_in_a_repeat": 28, "repeat_A": {"[-101]": 13.44, "[1-21]": 0.0}, "highest_hop": 2, "migration_barrier_eV": {"r²SCAN": 1.89, "PBEsol": 1.94, "RPBE": 1.7}}, "lowest_route_along_[1-21]": {"hops_in_a_repeat": 28, "repeat_A": {"[-101]": 6.72, "[1-21]": 11.64}, "highest_hop": 2, "migration_barrier_eV": {"r²SCAN": 1.89, "PBEsol": 1.94, "RPBE": 1.7}}}, {"defect": "Al as an interstitial, or on a site beside an interstitial Rh atom", "searched": {"PET-MAD": {"starts": 272, "forms": 82, "paths": 511}, "r²SCAN": {"forms": 17, "paths": 8, "further_tops_looked_at": 3}}, "forms": [{"form": "A", "Al": {"height_A": -1.16, "neighbours_A": {"Rh": [2.5, 2.52, 2.53, 2.56, 2.57, 2.59, 2.73, 2.75, 2.82]}, "next_atom_beyond_those_A": 3.14, "Voronoi_volume_A3": 14.8, "from_the_nearest_Rh_site_A": 0.11, "Bader_charge_e": 2.04}, "Rh_atom_farthest_off_a_site": {"height_A": 0.98, "neighbours_A": {"N": [2.02, 2.18, 2.19]}, "next_atom_beyond_those_A": 2.44, "Voronoi_volume_A3": 14.0, "from_the_nearest_Rh_site_A": 2.41}, "Al_to_that_A": 4.88, "host_atoms_well_off_their_sites": 2, "over_the_lowest_form_eV": {"r²SCAN": 0.0}}, {"form": "B", "Al": {"height_A": -1.29, "neighbours_A": {"Rh": [2.39, 2.49, 2.52, 2.54, 2.61, 2.66, 2.69, 2.69, 2.69, 2.77], "N": [2.86], "Si": [2.86]}, "next_atom_beyond_those_A": 3.47, "Voronoi_volume_A3": 13.0, "from_the_nearest_Rh_site_A": 0.38, "Bader_charge_e": 2.15}, "Rh_atom_farthest_off_a_site": {"height_A": 1.03, "neighbours_A": {"N": [2.06, 2.28, 2.29], "Si": [2.29], "Al": [2.39]}, "next_atom_beyond_those_A": 2.67, "Voronoi_volume_A3": 14.3, "from_the_nearest_Rh_site_A": 2.04}, "Al_to_that_A": 2.39, "host_atoms_well_off_their_sites": 1, "over_the_lowest_form_eV": {"r²SCAN": 0.67}}, {"form": "C", "Al": {"height_A": -0.79, "neighbours_A": {"N": [1.9]}, "next_atom_beyond_those_A": 2.49, "Voronoi_volume_A3": 14.0, "from_the_nearest_Rh_site_A": 0.2, "Bader_charge_e": 2.15}, "Rh_atom_farthest_off_a_site": {"height_A": 1.09, "neighbours_A": {"N": [2.1, 2.14, 2.19], "Rh": [2.42]}, "next_atom_beyond_those_A": 2.73, "Voronoi_volume_A3": 14.5, "from_the_nearest_Rh_site_A": 2.04}, "Al_to_that_A": 3.62, "host_atoms_well_off_their_sites": 2, "over_the_lowest_form_eV": {"r²SCAN": 1.06}}, {"form": "D", "Al": {"height_A": -1.47, "neighbours_A": {"Rh": [2.25, 2.4, 2.41, 2.5, 2.54, 2.55, 2.7, 2.78, 2.89, 3.02], "N": [2.74]}, "next_atom_beyond_those_A": 3.44, "Voronoi_volume_A3": 12.7, "from_the_nearest_Rh_site_A": 0.6, "Bader_charge_e": 2.18}, "Rh_atom_farthest_off_a_site": {"height_A": 0.51, "neighbours_A": {"N": [2.07, 2.18, 2.52, 2.71], "Al": [2.25], "Si": [2.5, 2.53, 2.58], "Rh": [2.52, 2.62]}, "next_atom_beyond_those_A": 3.02, "Voronoi_volume_A3": 11.9, "from_the_nearest_Rh_site_A": 1.68}, "Al_to_that_A": 2.25, "host_atoms_well_off_their_sites": 1, "over_the_lowest_form_eV": {"r²SCAN": 1.92}}, {"form": "E", "Al": {"height_A": -1.55, "neighbours_A": {"Rh": [2.23, 2.34, 2.45, 2.45, 2.53, 2.61, 2.63, 2.75, 2.86, 2.93], "N": [2.95]}, "next_atom_beyond_those_A": 3.35, "Voronoi_volume_A3": 12.6, "from_the_nearest_Rh_site_A": 0.71, "Bader_charge_e": 2.18}, "Rh_atom_farthest_off_a_site": {"height_A": 0.48, "neighbours_A": {"N": [1.92, 2.34], "Al": [2.23], "Si": [2.46, 2.49]}, "next_atom_beyond_those_A": 2.61, "Voronoi_volume_A3": 12.2, "from_the_nearest_Rh_site_A": 1.54}, "Al_to_that_A": 2.23, "host_atoms_well_off_their_sites": 2, "over_the_lowest_form_eV": {"r²SCAN": 2.24}}], "lowest_form_over_the_lowest_state_of_Al_here_eV": {"r²SCAN": 0.59, "PBEsol": 0.47, "RPBE": 0.62}, "main_hops": [{"hop": 1, "between_forms": ["B", "D"], "atoms_that_move_A": [["Al", 2.57], ["Rh", 1.96], ["Rh", 1.75]], "Al_at_the_top": {"height_A": -1.25, "neighbours_A": {"Rh": [2.31, 2.35, 2.37, 2.39, 2.49, 2.8, 2.89], "N": [2.43], "Si": [2.94]}, "next_atom_beyond_those_A": 3.36, "Voronoi_volume_A3": 13.6, "Bader_charge_e": 2.14}, "top_over_its_two_ends_eV": {"r²SCAN": [1.98, 0.72]}, "top_over_the_lowest_form_eV": {"r²SCAN": 2.65}}, {"hop": 2, "between_forms": ["E", "C"], "atoms_that_move_A": [["Rh", 3.53], ["Al", 0.87], ["Rh", 0.83]], "Al_at_the_top": {"height_A": -1.0, "neighbours_A": {"N": [2.3], "Rh": [2.58, 2.59, 2.62, 2.63, 2.69, 2.74, 2.75, 2.76, 2.76, 2.88]}, "next_atom_beyond_those_A": 3.59, "Voronoi_volume_A3": 14.9, "Bader_charge_e": 2.05}, "top_over_its_two_ends_eV": {"r²SCAN": [0.44, 1.61]}, "top_over_the_lowest_form_eV": {"r²SCAN": 2.67}}], "lowest_route_along_[-101]": {"hops_in_a_repeat": 14, "repeat_A": {"[-101]": 6.72, "[1-21]": 11.64}, "highest_hop": 2, "migration_barrier_eV": {"r²SCAN": 2.67, "PBEsol": 2.83, "RPBE": 2.46}}, "lowest_route_along_[1-21]": {"hops_in_a_repeat": 14, "repeat_A": {"[-101]": 6.72, "[1-21]": 11.64}, "highest_hop": 2, "migration_barrier_eV": {"r²SCAN": 2.67, "PBEsol": 2.83, "RPBE": 2.46}}}], "result": {"in the perfect crystal": {"carried_in_r²SCAN_by": "Al in place of Rh, with one Rh vacancy", "activation_energy_eV": {"r²SCAN": 3.47, "PBEsol": 3.81, "RPBE": 3.21}}, "along [-101]": {"carried_in_r²SCAN_by": "Al in place of Rh, with one Rh vacancy", "activation_energy_eV": {"r²SCAN": 2.59, "PBEsol": 2.68, "RPBE": 2.42}}, "along [1-21]": {"carried_in_r²SCAN_by": "Al in place of Rh, with one Rh vacancy", "activation_energy_eV": {"r²SCAN": 2.59, "PBEsol": 2.68, "RPBE": 2.42}}, "segregation_energy_eV_negative_if_bound": {"r²SCAN": -0.36, "PBEsol": -0.39, "RPBE": -0.35}, "easiest_top_over_the_lowest_state_in_the_perfect_crystal_eV": {"r²SCAN": 2.24, "PBEsol": 2.29, "RPBE": 2.06}, "easiest_direction_less_the_perfect_crystal_eV": {"r²SCAN": -0.87, "PBEsol": -1.13, "RPBE": -0.79}, "agreement": "The methods agree on the sign. In r²SCAN, PBEsol and RPBE the activation energy is lower along the interface. They span 0.34 eV, or 30% of the largest.", "with_the_segregation_energy_counted": {"about": "That difference plus the segregation energy is the change in the activation energy of the flux of Al, while it's dilute and in equilibrium with the perfect crystal. A strongly bound one soon fills its sites, and then gains less.", "easiest_direction_less_the_perfect_crystal_eV": {"r²SCAN": -1.23, "PBEsol": -1.52, "RPBE": -1.15}, "agreement": "The methods agree on the sign. In r²SCAN, PBEsol and RPBE that flux has a lower activation energy along the interface. They span 0.37 eV, or 24% of the largest."}, "log10_rates": {"about": "The common logarithm of (kT/h) exp(−E/kT), per second, with that activation energy as E. The prefactor is assumed, and entropies and correlation are left out, so it may be off by a few powers of ten.", "at_100_C": {"easiest direction": {"r²SCAN": -22.1, "PBEsol": -23.3, "RPBE": -19.8, "spread": 3.5}, "perfect crystal": {"r²SCAN": -34.0, "PBEsol": -38.6, "RPBE": -30.5, "spread": 8.1}}, "at_400_C": {"easiest direction": {"r²SCAN": -6.2, "PBEsol": -6.9, "RPBE": -5.0, "spread": 1.9}, "perfect crystal": {"r²SCAN": -12.8, "PBEsol": -15.4, "RPBE": -10.9, "spread": 4.5}}}}, "structures": {"of": "Al in place of Rh, with one Rh vacancy, at the interface, relaxed in r²SCAN", "cell_A": [[13.4368, 0.0, 0.0], [-6.7184, 11.6366, 0.0], [0.0, 0.0, 22.7301]], "interface_at_z_A": 11.37, "symbols": "Si Si Si N N N N Si Si Si N N N N Si Si Si N N N N Si Si Si N N N N Si Si Si N N N N Si Si Si N N N N Rh Rh Rh Rh Rh Rh Rh Rh Rh Rh Rh Rh Rh Rh Rh Rh Rh Rh Rh Rh Rh Rh Rh Rh Rh Si Si Si N N N N Si Si Si N N N N Si Si Si N N N N Si Si Si N N N N Si Si Si N N N N Si Si Si N N N N Si Si Si N N N N Si Si Si N N N N Si Si Si N N N N Si Si Si N N N N Si Si Si N N N N Si Si Si N N N N Si Si Si N N N N Si Si Si N N N N Si Si Si N N N N Si Si Si N N N N Si Si Si N N N N Si Si Si N N N N Rh Rh Rh Rh Rh Rh Rh Rh Rh Rh Rh Rh Rh Rh Rh Rh Rh Rh Rh Rh Rh Rh Rh Rh Rh Rh Rh Rh Rh Rh Rh Rh Rh Rh Rh Rh Rh Rh Rh Rh Rh Rh Rh Rh Rh Rh Rh Rh Rh Rh Rh Rh Rh Rh Rh Rh Rh Rh Rh Rh Rh Rh Rh Rh Rh Rh Rh Rh Rh Rh Rh Rh Rh Rh Rh Rh Rh Rh Rh Rh Rh Rh Rh Rh Rh Rh Rh Rh Rh Rh Rh Rh Rh Rh Rh Rh Rh Rh Al", "lowest_form_A": [[5.54, 6.32, 21.01], [5.15, 9.35, 21.0], [2.75, 7.55, 20.96], [4.5, 7.74, 21.07], [11.21, 1.06, 20.9], [6.91, 1.42, 20.9], [2.03, 9.16, 20.9], [-1.2, 10.26, 21.0], [5.16, 1.6, 20.96], [-4.02, 11.43, 21.01], [-2.27, 11.63, 21.07], [4.49, 4.95, 20.89], [0.19, 5.29, 20.89], [2.04, 1.4, 20.89], [-1.2, 2.49, 20.96], [-1.53, 5.52, 21.01], [9.48, 3.67, 21.0], [-2.23, 3.91, 21.07], [-2.25, 8.87, 20.9], [6.88, 9.14, 20.9], [8.8, 5.27, 20.9], [7.87, 1.4, 22.33], [1.57, 10.0, 22.33], [10.71, 0.25, 22.33], [8.96, 0.0, 22.29], [2.17, 6.68, 22.28], [6.59, 6.1, 22.42], [4.6, 10.22, 22.42], [1.18, 5.32, 22.3], [1.52, 2.25, 22.3], [4.01, 4.08, 22.3], [2.24, 3.88, 22.2], [-4.73, 10.64, 22.42], [-0.17, 10.3, 22.42], [4.7, 2.54, 22.28], [7.78, 9.15, 22.37], [8.34, 6.04, 22.37], [-2.68, 8.09, 22.37], [-4.48, 7.76, 22.28], [9.01, 2.75, 22.42], [-0.16, 2.42, 22.28], [-1.86, 6.54, 22.42], [-5.71, 11.63, 1.37], [-0.47, 2.35, 1.54], [-1.8, 4.59, 1.66], [-3.11, 6.84, 1.65], [-4.36, 9.4, 1.65], [3.65, 0.03, 1.66], [2.27, 2.32, 1.72], [0.87, 4.64, 1.72], [-0.51, 6.89, 1.37], [-1.77, 9.26, 1.48], [-0.43, 11.61, 1.4], [4.92, 2.31, 1.54], [3.58, 4.69, 1.72], [2.26, 6.99, 1.54], [0.9, 9.22, 1.62], [8.96, 0.0, 1.68], [7.53, 2.38, 1.62], [6.22, 4.76, 1.37], [4.87, 7.02, 1.66], [3.6, 9.34, 1.4], [11.73, 0.05, 1.62], [10.27, 2.33, 1.4], [8.9, 4.66, 1.48], [7.47, 7.04, 1.65], [6.3, 9.36, 1.48], [5.63, 6.32, 12.3], [5.36, 9.46, 12.33], [2.91, 7.52, 12.42], [4.65, 7.82, 12.39], [11.35, 1.14, 12.37], [6.83, 1.29, 12.35], [2.2, 9.06, 12.4], [-1.05, 10.12, 12.31], [5.12, 1.52, 12.35], [-3.99, 11.34, 12.33], [-2.21, 11.48, 12.38], [4.47, 5.01, 12.26], [0.26, 5.47, 12.33], [2.12, 1.35, 12.3], [-0.98, 2.42, 12.32], [-1.47, 5.51, 12.3], [9.56, 3.5, 12.13], [11.36, 3.84, 12.18], [-2.06, 8.7, 12.24], [7.04, 9.16, 12.33], [8.78, 5.12, 12.16], [7.96, 1.39, 13.64], [1.64, 10.0, 13.69], [10.76, 0.21, 13.68], [9.02, -0.02, 13.61], [2.35, 6.66, 13.81], [6.6, 6.26, 13.73], [4.8, 10.26, 13.75], [1.26, 5.3, 13.71], [1.64, 2.27, 13.71], [4.01, 4.08, 13.66], [2.29, 3.88, 13.6], [-4.43, 10.53, 13.79], [-0.11, 10.14, 13.76], [4.7, 2.46, 13.74], [8.02, 9.1, 13.72], [8.33, 6.06, 13.62], [-2.66, 7.88, 13.67], [-4.39, 7.68, 13.6], [9.02, 2.8, 13.67], [-0.08, 2.47, 13.79], [-2.0, 6.28, 13.76], [5.58, 6.31, 15.16], [5.26, 9.36, 15.18], [2.8, 7.56, 15.22], [4.55, 7.74, 15.15], [11.26, 1.02, 15.16], [7.0, 1.43, 15.13], [2.09, 9.17, 15.18], [-1.14, 10.18, 15.17], [5.25, 1.6, 15.17], [-3.92, 11.42, 15.2], [4.55, -0.02, 15.15], [4.54, 4.89, 15.14], [0.27, 5.31, 15.17], [2.08, 1.4, 15.17], [-1.14, 2.43, 15.18], [-1.48, 5.45, 15.18], [9.5, 3.65, 15.12], [11.25, 3.84, 15.13], [-2.17, 8.75, 15.13], [7.01, 9.14, 15.16], [8.78, 5.25, 15.12], [7.96, 1.41, 16.58], [1.57, 10.02, 16.6], [10.75, 0.18, 16.59], [9.0, -0.01, 16.59], [2.27, 6.72, 16.64], [6.54, 6.29, 16.62], [4.77, 10.21, 16.62], [1.24, 5.29, 16.61], [1.57, 2.26, 16.6], [4.03, 4.06, 16.58], [2.28, 3.87, 16.58], [-4.44, 10.59, 16.64], [-0.18, 10.18, 16.62], [4.76, 2.45, 16.6], [7.97, 9.15, 16.61], [8.3, 6.12, 16.57], [-2.69, 7.92, 16.58], [-4.43, 7.73, 16.58], [8.99, 2.84, 16.59], [-0.18, 2.43, 16.62], [-1.97, 6.32, 16.62], [5.56, 6.33, 18.07], [5.22, 9.36, 18.07], [2.76, 7.56, 18.08], [4.51, 7.75, 18.08], [11.24, 1.02, 18.04], [6.97, 1.44, 18.03], [2.03, 9.17, 18.06], [-1.18, 10.21, 18.07], [5.22, 1.6, 18.05], [-3.96, 11.43, 18.09], [4.5, -0.01, 18.08], [4.53, 4.9, 18.03], [0.24, 5.32, 18.04], [2.03, 1.4, 18.05], [-1.17, 2.45, 18.06], [-1.51, 5.48, 18.08], [9.48, 3.68, 18.05], [-2.21, 3.87, 18.08], [-2.2, 8.78, 18.03], [6.97, 9.18, 18.05], [8.75, 5.28, 18.03], [7.94, 1.42, 19.48], [1.53, 10.03, 19.48], [10.72, 0.18, 19.48], [8.97, 0.0, 19.51], [2.25, 6.72, 19.5], [6.52, 6.31, 19.53], [4.71, 10.21, 19.52], [1.21, 5.3, 19.48], [1.54, 2.27, 19.48], [4.01, 4.06, 19.47], [2.25, 3.88, 19.49], [-4.49, 10.59, 19.54], [-0.22, 10.22, 19.52], [4.72, 2.46, 19.48], [7.92, 9.16, 19.5], [8.27, 6.14, 19.48], [-2.72, 7.96, 19.48], [-4.46, 7.75, 19.51], [8.98, 2.84, 19.52], [-0.21, 2.45, 19.5], [-2.0, 6.35, 19.52], [-4.5, 10.88, 3.79], [0.86, 1.54, 3.77], [-0.5, 3.85, 3.83], [-1.81, 6.2, 3.8], [-3.12, 8.53, 3.76], [-1.79, 10.88, 3.81], [3.61, 1.56, 3.83], [2.21, 3.88, 3.88], [0.85, 6.23, 3.78], [-0.47, 8.53, 3.81], [0.86, 10.87, 3.8], [6.27, 1.54, 3.69], [4.92, 3.88, 3.78], [3.54, 6.26, 3.82], [2.22, 8.57, 3.7], [3.56, 10.88, 3.82], [8.93, 1.58, 3.8], [7.57, 3.9, 3.8], [6.23, 6.21, 3.81], [4.88, 8.56, 3.8], [6.26, 10.87, 3.81], [11.59, 1.56, 3.69], [10.27, 3.87, 3.81], [8.9, 6.2, 3.74], [7.58, 8.58, 3.76], [-3.17, 10.1, 5.97], [2.18, 0.81, 5.95], [0.83, 3.12, 6.01], [-0.48, 5.44, 5.98], [-1.82, 7.77, 5.97], [-0.49, 10.1, 6.01], [4.92, 0.8, 6.0], [3.55, 3.1, 6.02], [2.2, 5.45, 6.03], [0.86, 7.78, 6.0], [2.18, 10.09, 5.96], [7.58, 0.81, 5.96], [6.24, 3.11, 5.99], [4.87, 5.42, 5.96], [3.51, 7.78, 5.99], [4.88, 10.09, 5.99], [10.26, 0.79, 5.98], [8.92, 3.14, 6.0], [7.56, 5.45, 5.98], [6.23, 7.78, 5.96], [-5.86, 10.11, 5.97], [12.93, 0.8, 5.98], [11.59, 3.1, 6.0], [10.25, 5.45, 5.97], [-4.52, 7.78, 5.88], [-1.87, 9.35, 8.18], [3.49, 0.05, 8.1], [2.16, 2.34, 8.18], [0.79, 4.67, 8.26], [-0.47, 7.01, 8.16], [0.78, 9.35, 8.25], [6.22, 0.07, 8.17], [4.86, 2.37, 8.28], [3.51, 4.66, 8.18], [2.18, 6.98, 8.24], [3.49, 9.31, 8.17], [8.89, 0.02, 8.17], [7.61, 2.4, 8.19], [6.22, 4.64, 8.16], [4.87, 6.97, 8.1], [6.2, 9.29, 8.18], [4.87, 11.6, 8.17], [10.25, 2.36, 8.22], [8.93, 4.7, 8.2], [7.61, 7.04, 8.12], [-4.53, 9.3, 8.15], [0.81, 0.04, 8.13], [-0.52, 2.31, 8.23], [-1.87, 4.66, 8.15], [-3.22, 7.03, 8.12], [-0.59, 8.54, 10.48], [-1.92, 11.07, 10.29], [3.47, 1.72, 10.54], [2.12, 3.87, 10.32], [2.03, 8.6, 10.39], [0.75, 10.91, 10.42], [6.34, 1.72, 10.36], [4.87, 4.01, 10.47], [3.27, 6.14, 10.54], [4.74, 8.41, 10.31], [3.45, 10.84, 10.33], [8.98, 1.75, 10.41], [7.66, 4.03, 10.52], [6.3, 6.24, 10.15], [7.54, 8.56, 10.45], [6.16, 10.8, 10.39], [11.52, 1.38, 10.33], [8.95, 6.28, 10.42], [-3.21, 8.6, 10.47], [-4.59, 10.87, 10.19], [0.8, 1.54, 10.64], [-0.66, 3.9, 10.37], [-1.9, 6.26, 10.19], [0.73, 6.21, 10.62]], "top_of_the_easiest_route_A": [[5.54, 6.32, 21.01], [5.15, 9.35, 21.0], [2.75, 7.55, 20.96], [4.5, 7.74, 21.07], [11.21, 1.06, 20.9], [6.91, 1.42, 20.9], [2.03, 9.16, 20.9], [-1.2, 10.26, 21.0], [5.16, 1.6, 20.96], [-4.02, 11.43, 21.01], [-2.27, 11.63, 21.07], [4.49, 4.95, 20.89], [0.19, 5.29, 20.89], [2.04, 1.4, 20.89], [-1.2, 2.49, 20.96], [-1.53, 5.52, 21.01], [9.48, 3.67, 21.0], [-2.23, 3.91, 21.07], [-2.25, 8.87, 20.9], [6.88, 9.14, 20.9], [8.8, 5.27, 20.9], [7.87, 1.4, 22.33], [1.57, 10.0, 22.33], [10.71, 0.25, 22.33], [8.96, 0.0, 22.29], [2.17, 6.68, 22.28], [6.59, 6.1, 22.42], [4.6, 10.22, 22.42], [1.18, 5.32, 22.3], [1.52, 2.25, 22.3], [4.01, 4.08, 22.3], [2.24, 3.88, 22.2], [-4.73, 10.64, 22.42], [-0.17, 10.3, 22.42], [4.7, 2.54, 22.28], [7.78, 9.15, 22.37], [8.34, 6.04, 22.37], [-2.68, 8.09, 22.37], [-4.48, 7.76, 22.28], [9.01, 2.75, 22.42], [-0.16, 2.42, 22.28], [-1.86, 6.54, 22.42], [-5.71, 11.63, 1.37], [-0.47, 2.35, 1.54], [-1.8, 4.59, 1.66], [-3.11, 6.84, 1.65], [-4.36, 9.4, 1.65], [3.65, 0.03, 1.66], [2.27, 2.32, 1.72], [0.87, 4.64, 1.72], [-0.51, 6.89, 1.37], [-1.77, 9.26, 1.48], [-0.43, 11.61, 1.4], [4.92, 2.31, 1.54], [3.58, 4.69, 1.72], [2.26, 6.99, 1.54], [0.9, 9.22, 1.62], [8.96, 0.0, 1.68], [7.53, 2.38, 1.62], [6.22, 4.76, 1.37], [4.87, 7.02, 1.66], [3.6, 9.34, 1.4], [11.73, 0.05, 1.62], [10.27, 2.33, 1.4], [8.9, 4.66, 1.48], [7.47, 7.04, 1.65], [6.3, 9.36, 1.48], [5.52, 6.45, 12.3], [5.13, 9.57, 12.3], [2.65, 7.74, 12.19], [4.46, 7.91, 12.32], [11.3, 1.26, 12.41], [6.77, 1.46, 12.4], [2.16, 9.48, 12.2], [-1.06, 10.28, 12.39], [5.08, 1.72, 12.33], [-4.02, 11.46, 12.31], [-2.23, 11.62, 12.37], [4.47, 5.05, 12.26], [0.06, 5.22, 12.33], [2.05, 1.44, 12.28], [-1.14, 2.65, 12.34], [-1.6, 5.59, 12.34], [9.29, 3.79, 12.32], [11.06, 3.97, 12.36], [-2.02, 8.81, 12.32], [6.87, 9.35, 12.26], [8.7, 5.4, 12.31], [7.87, 1.51, 13.69], [1.6, 10.2, 13.71], [10.71, 0.34, 13.7], [8.97, 0.16, 13.66], [2.15, 6.86, 13.65], [6.49, 6.45, 13.75], [4.68, 10.36, 13.77], [1.15, 5.38, 13.62], [1.56, 2.37, 13.68], [3.94, 4.17, 13.68], [2.22, 3.98, 13.59], [-4.5, 10.66, 13.77], [-0.15, 10.29, 13.84], [4.61, 2.55, 13.77], [7.9, 9.27, 13.68], [8.23, 6.28, 13.7], [-2.72, 8.03, 13.7], [-4.48, 7.88, 13.62], [8.86, 2.94, 13.75], [-0.17, 2.56, 13.78], [-2.07, 6.42, 13.78], [5.5, 6.42, 15.18], [5.18, 9.44, 15.17], [2.7, 7.65, 15.12], [4.46, 7.83, 15.13], [11.21, 1.12, 15.19], [6.92, 1.51, 15.18], [2.04, 9.28, 15.14], [-1.2, 10.28, 15.22], [5.18, 1.68, 15.18], [-3.99, 11.52, 15.19], [4.48, 0.06, 15.16], [4.47, 4.99, 15.15], [0.22, 5.4, 15.14], [2.01, 1.49, 15.15], [-1.2, 2.53, 15.19], [-1.53, 5.55, 15.18], [9.43, 3.78, 15.17], [11.19, 3.95, 15.15], [-2.23, 8.86, 15.17], [6.93, 9.26, 15.15], [8.71, 5.38, 15.15], [7.91, 1.48, 16.6], [1.54, 10.09, 16.6], [10.7, 0.25, 16.6], [8.95, 0.06, 16.6], [2.22, 6.8, 16.57], [6.48, 6.38, 16.63], [4.71, 10.28, 16.63], [1.19, 5.36, 16.57], [1.53, 2.33, 16.6], [3.98, 4.13, 16.59], [2.23, 3.94, 16.58], [-4.5, 10.66, 16.62], [-0.22, 10.25, 16.66], [4.7, 2.52, 16.62], [7.91, 9.23, 16.59], [8.24, 6.21, 16.61], [-2.74, 8.0, 16.61], [-4.49, 7.82, 16.6], [8.94, 2.92, 16.61], [-0.22, 2.5, 16.63], [-2.01, 6.4, 16.64], [5.52, 6.37, 18.08], [5.18, 9.4, 18.07], [2.73, 7.6, 18.04], [4.48, 7.79, 18.08], [11.21, 1.06, 18.06], [6.94, 1.48, 18.04], [2.0, 9.21, 18.04], [-1.2, 10.25, 18.09], [5.18, 1.64, 18.06], [-4.0, 11.48, 18.08], [4.47, 0.03, 18.09], [4.49, 4.94, 18.04], [0.22, 5.37, 18.03], [2.0, 1.45, 18.04], [-1.2, 2.5, 18.07], [-1.53, 5.53, 18.08], [9.45, 3.73, 18.07], [-2.24, 3.92, 18.09], [-2.23, 8.82, 18.06], [6.93, 9.23, 18.04], [8.72, 5.33, 18.04], [7.92, 1.44, 19.48], [1.52, 10.05, 19.48], [10.7, 0.2, 19.48], [8.96, 0.02, 19.51], [2.23, 6.75, 19.48], [6.5, 6.34, 19.53], [4.7, 10.23, 19.53], [1.2, 5.33, 19.47], [1.52, 2.29, 19.48], [3.99, 4.08, 19.47], [2.24, 3.9, 19.49], [-4.51, 10.62, 19.52], [-0.22, 10.24, 19.53], [4.7, 2.48, 19.5], [7.91, 9.19, 19.48], [8.26, 6.16, 19.5], [-2.74, 7.97, 19.49], [-4.48, 7.78, 19.51], [8.96, 2.86, 19.52], [-0.22, 2.47, 19.5], [-2.01, 6.37, 19.54], [-4.47, 10.85, 3.8], [0.88, 1.51, 3.77], [-0.48, 3.82, 3.83], [-1.78, 6.16, 3.79], [-3.1, 8.49, 3.75], [-1.76, 10.84, 3.81], [3.64, 1.52, 3.83], [2.24, 3.84, 3.88], [0.89, 6.19, 3.77], [-0.45, 8.49, 3.79], [0.89, 10.83, 3.8], [6.29, 1.5, 3.69], [4.96, 3.85, 3.76], [3.57, 6.22, 3.82], [2.26, 8.53, 3.68], [3.58, 10.83, 3.82], [8.95, 1.53, 3.81], [7.61, 3.86, 3.82], [6.26, 6.18, 3.79], [4.92, 8.53, 3.79], [6.27, 10.85, 3.82], [11.61, 1.52, 3.7], [10.29, 3.83, 3.8], [8.93, 6.16, 3.75], [7.61, 8.55, 3.75], [-3.14, 10.04, 5.96], [2.22, 0.75, 5.96], [0.87, 3.05, 6.01], [-0.43, 5.39, 5.96], [-1.78, 7.71, 5.97], [-0.45, 10.02, 6.02], [4.96, 0.73, 6.0], [3.6, 3.03, 6.03], [2.26, 5.38, 5.99], [0.9, 7.71, 5.94], [2.23, 10.03, 5.97], [7.62, 0.72, 5.99], [6.28, 3.03, 5.98], [4.94, 5.36, 5.94], [3.58, 7.73, 5.96], [4.94, 10.04, 6.0], [10.31, 0.71, 5.97], [8.97, 3.06, 6.0], [7.61, 5.38, 5.97], [6.28, 7.73, 5.95], [-5.82, 10.06, 5.98], [12.97, 0.74, 6.0], [11.63, 3.02, 5.99], [10.3, 5.38, 5.97], [-4.48, 7.72, 5.9], [-1.8, 9.27, 8.22], [3.54, -0.03, 8.1], [2.21, 2.27, 8.17], [0.91, 4.61, 8.18], [-0.42, 6.94, 8.14], [0.91, 9.22, 8.19], [6.3, -0.08, 8.21], [4.94, 2.25, 8.29], [3.61, 4.57, 8.16], [2.31, 6.87, 8.09], [3.56, 9.24, 8.15], [8.95, -0.11, 8.2], [7.65, 2.27, 8.2], [6.28, 4.56, 8.13], [4.95, 6.88, 8.08], [6.27, 9.22, 8.18], [4.91, 11.5, 8.27], [10.33, 2.21, 8.18], [8.99, 4.6, 8.18], [7.65, 6.94, 8.14], [-4.48, 9.23, 8.15], [0.84, -0.02, 8.15], [-0.46, 2.28, 8.29], [-1.74, 4.6, 8.1], [-3.18, 6.96, 8.12], [-1.88, 10.97, 10.27], [3.49, 1.65, 10.46], [2.25, 3.85, 10.29], [1.37, 7.55, 10.25], [0.75, 10.22, 10.74], [6.48, 1.42, 10.37], [5.03, 3.82, 10.6], [3.54, 5.97, 10.43], [4.78, 8.3, 10.23], [3.45, 10.56, 10.58], [9.02, 1.44, 10.32], [7.7, 3.78, 10.41], [6.32, 6.11, 10.19], [7.51, 8.43, 10.5], [6.26, 10.72, 10.49], [11.56, 1.28, 10.4], [10.48, 3.75, 10.3], [8.96, 6.17, 10.44], [-3.24, 8.52, 10.39], [-4.56, 10.79, 10.21], [0.87, 1.49, 10.54], [-0.22, 4.03, 10.58], [-1.87, 6.16, 10.16], [-0.87, 8.34, 10.72]]}, "run_times": ["search for forms and paths on the learned potential PET-MAD, 20 runs (107 to 294 atoms): 3 to 2,567 s each on 8 vCPUs (AMD EPYC, AMD EPYC 9755, Intel Xeon).", "search for forms and paths on the learned potential PET-MAD, 3 runs (292 to 294 atoms): 75 to 16,570 s each on 16 vCPUs (AMD EPYC, AMD EPYC 9755, Intel Xeon).", "r²SCAN relaxations of forms, paths and saddles in the DFT code, 50 runs (292 to 294 atoms): 187 to 5,053 s each on 16 vCPUs (AMD EPYC, AMD EPYC 9755, Intel Xeon, Intel Xeon 6975P-C).", "r²SCAN single point, with a search for lower electronic states, in the DFT code, 21 runs (107 to 294 atoms): 37 to 156 s each on one H100.", "PBEsol stresses of the perfect crystal, for its lattice, in the DFT code (1 atoms): 6 s on 16 vCPUs (AMD EPYC).", "PBEsol single point, with a search for lower electronic states, in the DFT code, 9 runs (107 to 294 atoms): 22 to 66 s each on one H100.", "RPBE stresses of the perfect crystal, for its lattice, in the DFT code (1 atoms): 5 s on 16 vCPUs (AMD EPYC).", "RPBE single point, with a search for lower electronic states, in the DFT code, 9 runs (107 to 294 atoms): 23 to 62 s each on one H100.", "r²SCAN relaxations of forms, paths and saddles in the DFT code, 7 runs (294 atoms): 14 to 72 s each on one H100.", "force constants on the learned potential PET-MAD, from which DFT's optimiser starts, 6 runs (294 atoms): 93 to 169 s each on 8 vCPUs (AMD EPYC 9755).", "r²SCAN single point, with a search for lower electronic states, in the DFT code (293 atoms): 112 s on one H200.", "PBEsol single point, with a search for lower electronic states, in the DFT code, 2 runs (108 to 293 atoms): 21 to 47 s each on one H200.", "RPBE single point, with a search for lower electronic states, in the DFT code, 2 runs (108 to 293 atoms): 22 to 56 s each on one H200.", "r²SCAN relaxations of forms, paths and saddles in the DFT code, 5 runs (107 to 108 atoms): 304 to 819 s each on 8 vCPUs (AMD EPYC, Intel Xeon).", "r²SCAN single point, with a search for lower electronic states, in the DFT code (108 atoms): 357 s on 16 vCPUs (Intel Xeon)."]}